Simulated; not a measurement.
{"series": "The ideal strength of WC-type crystals in uniaxial strain normal to (1 0 -1 0)", "what_changes": "the crystal", "about": "These values are gathered from the members' own records, and the series may have further members that aren't given here. A pair of members is compared in the methods that have both. The methods disagree on it if two put it in opposite orders, each by more than any stated margin, and it's otherwise too close to tell if one is within that margin. Signs are counted likewise. A percentage is null where the mean size is within the margin. Agreement between methods doesn't show that they're right.", "quantities": [{"quantity": "the peak stress, in GPa", "methods_and_checks": ["The ideal strength is the first peak of the true stress against the engineering strain, along a path that keeps the cell's periodicity and the symmetry that the load leaves. It is an upper bound for a crystal with no defects, and real ones usually fail far below it. Each functional followed its own path in VASP 6.6.1 (a patched build). Values of this sort haven't been checked against measurements."], "members": [{"member": "WC-type TaN", "r2SCAN": 65.0, "PBEsol": 65.2, "RPBE": 56.7}, {"member": "WC-type WC", "r2SCAN": 75.8, "PBEsol": 76.7, "RPBE": 68.5}], "agreement": {"margin": 0.2, "all methods": {"on_each_member's_sign": {"agree": 2, "disagree": 0}, "on_each_pair's_order": {"agree": 1, "disagree": 0}}, "PBEsol against r2SCAN": {"on_each_member's_sign": {"agree": 2, "disagree": 0}, "on_each_pair's_order": {"agree": 1, "disagree": 0}, "mean_difference": 0.55, "mean_absolute_difference_as_percent_of_the_mean_size": 0.8, "mean_absolute_difference_in_changes_between_members_as_percent_of_their_mean_size": 6.5}, "RPBE against r2SCAN": {"on_each_member's_sign": {"agree": 2, "disagree": 0}, "on_each_pair's_order": {"agree": 1, "disagree": 0}, "mean_difference": -7.8, "mean_absolute_difference_as_percent_of_the_mean_size": 11.1, "mean_absolute_difference_in_changes_between_members_as_percent_of_their_mean_size": 9.3}}}, {"quantity": "the strain at the peak, in per cent", "methods_and_checks": ["The ideal strength is the first peak of the true stress against the engineering strain, along a path that keeps the cell's periodicity and the symmetry that the load leaves. It is an upper bound for a crystal with no defects, and real ones usually fail far below it. Each functional followed its own path in VASP 6.6.1 (a patched build). Values of this sort haven't been checked against measurements."], "members": [{"member": "WC-type TaN", "r2SCAN": 18.0, "PBEsol": 18.0, "RPBE": 18.0}, {"member": "WC-type WC", "r2SCAN": 21.0, "PBEsol": 21.0, "RPBE": 21.0}], "agreement": {"margin": 2.0, "all methods": {"on_each_member's_sign": {"agree": 2, "disagree": 0}, "on_each_pair's_order": {"agree": 1, "disagree": 0}}, "PBEsol against r2SCAN": {"on_each_member's_sign": {"agree": 2, "disagree": 0}, "on_each_pair's_order": {"agree": 1, "disagree": 0}, "mean_difference": 0.0, "mean_absolute_difference_as_percent_of_the_mean_size": 0.0, "mean_absolute_difference_in_changes_between_members_as_percent_of_their_mean_size": 0.0}, "RPBE against r2SCAN": {"on_each_member's_sign": {"agree": 2, "disagree": 0}, "on_each_pair's_order": {"agree": 1, "disagree": 0}, "mean_difference": 0.0, "mean_absolute_difference_as_percent_of_the_mean_size": 0.0, "mean_absolute_difference_in_changes_between_members_as_percent_of_their_mean_size": 0.0}}}]}